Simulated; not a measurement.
{"material": "Fddd InOF(011) on Fm-3m LaP(100)", "family": "junctions of semiconductors and insulators", "design": {"substrate": "LaP", "film": "InOF", "fit": 1}, "method": "One abrupt interface between two stoichiometric slabs in vacuum, at 0 K, with the film strained to the substrate. Indices are on the axes of each space group's standard setting. Each crystal was relaxed beforehand in r²SCAN+rVV10 in VASP. The learned potential PET-MAD ranked its faces and endings, and with D3 chose the arrangement, and but for magnetic metals and some other magnets set the film's thinning and inner displacements and each slab's far face, which DFT holds as they are. r²SCAN+rVV10 in our DFT code (PAW, 480 eV, dipole correction) relaxed up to 6 Å on each side of the interface, and the same atoms of each slab alone, for up to three pairs of endings. The values are those of the pair with the highest work of separation less the cost of its two cuts, which is the potential's less what the bare slabs gain in DFT. Band edges are those of the unstrained bulk crystals in HSE06, plus any spin–orbit shift from r²SCAN in VASP, lined up by the atoms' potentials in each slab's middle, and followed to the interface along any field there.", "check_against_measurements": {"summary": "The valence offsets were compared with published measurements on 103 pairs, whatever face was measured, and the conduction offsets on 40, many of them derived from measured gaps. They were 0.91 and 0.93 eV off (root mean square). Half of the valence offsets were within 0.38 eV, but 19 missed by over 1 eV, and the worst by 3.9 eV. Sorted afterwards, those with a face that is said to be made neutral by a partly filled plane, or with a warning of a field, did no better than predicting no change, and those with a gap of over 6 eV were about 1.2 eV off. The work and the dipole are unchecked. About a fifth of the library was added after this comparison: most of its magnets, ordered alloys and semimetals, every crystal of over 24 atoms, and those with Pr, Nd or a noble gas.", "properties": {"valence offset": {"bar": "missed, with a mean error in a change of 0.92 eV, against a bar of 0.35 and 1.76 for predicting no change", "least_change_taken_as_resolved": "0.95 eV"}, "conduction offset": {"bar": "missed, with a mean error in a change of 0.70 eV, against a bar of 0.35 and 1.42 for predicting no change", "least_change_taken_as_resolved": "0.95 eV"}}}, "known_limit": "Our DFT code often warns that a k-mesh, which is shifted off Γ, lacks the crystal's symmetry. For 107 bulk crystals with that warning, the HSE06 gaps were within 0.1 eV of VASP's. Its effect on the slabs is untested.", "warnings": ["Nothing tests how far the two crystals would react in time, or whether this interface could be grown. Other faces, endings or oxygen contents can give very different values."], "caution": "Some of these results are doubtful; see the notes after them.", "substrate": {"formula": "LaP", "space_group": "Fm-3m", "lattice_lengths_A": [6.05, 6.05, 6.05], "face": "(100)", "cells_in_the_ending": 1, "outer_planes_before_relaxing": "LaP, LaP at 3.0 Å", "on_the_relaxed_bare_face": "each element's outermost atom lies at a depth of 0.0 Å for P and 0.0 Å for La", "hse06_gap_eV": 0.07, "r2scan_rvv10_gap_without_spin_orbit_coupling_eV": 0.05, "spin_orbit_coupling_included": true, "bare_ionisation_energy_eV": 3.99, "bare_electron_affinity_eV": 3.91}, "film": {"formula": "InOF", "space_group": "Fddd", "lattice_lengths_A": [7.045, 8.39, 10.218], "face": "(011)", "cells_in_the_ending": 1, "outer_planes_before_relaxing": "F, O₂ at 0.9 Å, In₂ at 1.3 Å, F₂ at 1.6 Å (the cut goes through a plane of F₂, and leaves it partly filled, with F)", "on_the_relaxed_bare_face": "each element's outermost atom lies at a depth of 0.0 Å for F, 0.6 Å for O and 1.1 Å for In", "note": "The lattice lengths are the unstrained crystal's, and the bare levels the strained film's.", "hse06_gap_eV": 3.14, "r2scan_rvv10_gap_without_spin_orbit_coupling_eV": 2.12, "spin_orbit_coupling_included": true, "bare_ionisation_energy_eV": 8.04, "bare_electron_affinity_eV": 4.89}, "fit": "2 cells of InOF(011) on 5 of LaP(100), with [21-1] along [01-3], in 91.5 Å² and 224 atoms; the film is strained by +2.3% and −4.0% in the plane and +0.9% along its normal", "values": {"valence_offset_eV": -3.62, "conduction_offset_eV": -0.55, "work_of_separation_J_per_m2": 0.97, "shortest_distance_across_A": 2.41, "interface_dipole_eV": 0.43, "alignment": "a broken gap (type III), with the lower conduction edge in InOF and the higher valence edge in LaP"}, "standard_errors": {"valence_offset_eV": 0.2, "conduction_offset_eV": 0.2, "interface_dipole_eV": 0.2}, "definitions": {"valence_offset_eV": "The film's valence edge less the substrate's.", "conduction_offset_eV": "The film's conduction edge less the substrate's.", "work_of_separation_J_per_m2": "The energy to part the interface into two relaxed slabs, with the film still strained.", "shortest_distance_across_A": "The shortest distance between an atom of the substrate and one of the film.", "interface_dipole_eV": "How far joining raises the film's levels against the substrate's, from where a common vacuum level puts them.", "standard_errors": "Rough allowances for tied endings, a field in a slab, charge in r²SCAN's bands or a semimetal's gap on the k-mesh. They aren't statistical, and leave out the method's own error."}, "search": ["the learned potential PET-MAD, with D3's dispersion, relaxed 32 placings, and has a work of separation of 1.17 J/m² for this one", "LaP ends, before relaxing and in one cell of its face, in LaP, LaP at 3.0 Å", "InOF ends, before relaxing and in one cell of its face, in F, O₂ at 0.9 Å, In₂ at 1.3 Å, F₂ at 1.6 Å (the cut goes through a plane of F₂, and leaves it partly filled, with F)"], "other_endings": [], "bonding": "shortest distance across 2.41 Å (F–La, the film's atom first); contacts within 1.17 times their covalent radii and 0.7 Å of both atoms' shortest: F–La 6.6 per nm² at 2.41–2.78 Å, O–La 3.3 per nm² at 2.45–2.84 Å, In–P 2.2 per nm² at 2.61–2.66 Å, In–La 1.1 per nm² at 3.39 Å", "structure": {"cell_A": [[4.278, 8.556, 0.0], [-8.556, 4.278, 0.0], [0.0, 0.0, 56.0]], "symbols": "La P La P La P La P La P La P La P La P La P La P La P La P La P La P La P La P La P La P La P La P La P La P La P La P La P La P La P La P La P La P La P La P La P La P La P La P La P La P La P La P F O O In In F F In In O O F F O O In In F F In In O O F F O O In In F F In In O O F F O O In In F F In In O O F F O O In In F F In In O O F F O O In In F F In In O O F F O O In In F F In In O O F F O O In In F F In In O O F F O O In In F F In In O O F F O O In In F F In In O O F F O O In In F F In In O O F F O O In In F F In In O O F", "substrate_atoms": 80, "positions_from_the_learned_potential_A": [[-2.14, 6.43, 6.99], [-4.28, 4.29, 6.94], [-4.28, 4.29, 9.94], [-2.14, 6.42, 9.91], [-2.14, 6.42, 12.92], [-4.28, 4.28, 12.92], [-4.28, 4.28, 15.94], [-2.14, 6.42, 15.94], [-2.14, 6.42, 18.97], [-4.28, 4.28, 18.97], [-4.28, 4.28, 21.99], [-2.14, 6.42, 21.99], [-2.1, 6.42, 25.0], [-4.27, 4.3, 24.97], [-4.3, 4.52, 28.11], [-1.89, 6.41, 27.91], [-2.14, 10.71, 6.99], [-4.28, 8.56, 6.94], [-4.28, 8.56, 9.94], [-2.14, 10.7, 9.91], [-2.14, 10.69, 12.92], [-4.28, 8.56, 12.92], [-4.28, 8.56, 15.94], [-2.14, 10.69, 15.94], [-2.14, 10.69, 18.97], [-4.28, 8.56, 18.97], [-4.28, 8.56, 21.99], [-2.14, 10.69, 21.99], [-2.13, 10.71, 25.03], [-4.22, 8.52, 24.99], [-4.14, 8.45, 28.14], [-2.14, 10.85, 27.94], [-6.41, 6.43, 6.99], [-0.0, 0.01, 6.94], [0.0, 0.01, 9.94], [-6.42, 6.42, 9.91], [-6.42, 6.42, 12.92], [0.0, 0.0, 12.92], [0.0, 0.0, 15.94], [-6.42, 6.42, 15.94], [-6.42, 6.42, 18.97], [0.0, 0.0, 18.97], [0.0, 0.0, 21.99], [-6.42, 6.42, 21.99], [-6.42, 6.4, 25.0], [4.23, 8.54, 24.96], [4.05, 8.46, 28.02], [-6.67, 6.24, 27.84], [2.14, 6.43, 6.99], [-0.0, 4.29, 6.94], [0.0, 4.29, 9.94], [2.13, 6.42, 9.91], [2.14, 6.42, 12.92], [0.0, 4.28, 12.92], [0.0, 4.28, 15.94], [2.14, 6.42, 15.94], [2.14, 6.42, 18.97], [0.0, 4.28, 18.97], [0.0, 4.28, 21.99], [2.14, 6.42, 21.99], [2.15, 6.38, 24.95], [-0.02, 4.23, 24.94], [0.08, 4.14, 27.95], [2.23, 6.12, 27.71], [-2.14, 2.15, 6.99], [-0.0, 8.56, 6.94], [0.0, 8.56, 9.94], [-2.14, 2.14, 9.91], [-2.14, 2.14, 12.92], [0.0, 8.56, 12.92], [0.0, 8.56, 15.94], [-2.14, 2.14, 15.94], [-2.14, 2.14, 18.97], [0.0, 8.56, 18.97], [0.0, 8.56, 21.99], [-2.14, 2.14, 21.99], [-2.17, 2.15, 25.0], [0.0, 8.57, 25.0], [0.06, 8.49, 28.09], [-2.29, 2.25, 27.94], [1.84, 9.18, 49.06], [-2.96, 4.14, 48.47], [0.85, 3.69, 48.37], [-3.08, 11.07, 47.88], [-3.51, 2.18, 47.99], [-1.31, 2.38, 47.38], [0.36, 6.59, 48.08], [2.27, 7.72, 47.47], [0.82, 1.84, 47.35], [-4.21, 12.73, 47.11], [0.66, 8.95, 46.8], [-0.67, 4.41, 45.79], [-4.13, 3.12, 46.16], [0.68, 1.85, 45.18], [2.43, 7.76, 45.19], [0.66, 8.88, 44.68], [-4.1, 12.66, 44.79], [-6.22, 4.25, 44.41], [-2.17, 1.94, 44.44], [-0.43, 3.18, 44.0], [2.31, 5.91, 44.1], [-0.5, 10.37, 43.64], [-4.22, 10.9, 43.63], [0.89, 8.18, 42.73], [-0.18, 0.7, 42.77], [-4.15, 3.8, 41.87], [-0.39, 3.28, 41.85], [-2.09, 4.49, 41.45], [-0.47, 10.36, 41.46], [-2.61, 1.66, 41.11], [-6.93, 3.79, 41.12], [1.1, 7.31, 40.77], [-0.49, 1.45, 40.78], [3.16, 8.02, 40.37], [-6.99, 6.41, 40.35], [-1.88, 3.69, 39.46], [-5.08, 2.63, 39.5], [-0.49, 1.45, 38.6], [1.12, 7.35, 38.58], [-7.0, 6.42, 38.17], [3.19, 8.01, 38.19], [-3.24, 12.15, 37.84], [1.0, 10.0, 37.84], [-1.66, 2.82, 37.49], [-5.39, 3.38, 37.51], [0.39, 3.54, 37.1], [3.08, 6.2, 37.08], [-6.78, 5.62, 36.18], [2.85, 8.84, 36.22], [-5.42, 3.32, 35.26], [-1.57, 2.88, 35.25], [-3.33, 3.96, 34.86], [0.55, 3.47, 34.98], [0.5, 9.97, 34.46], [-3.93, 12.0, 34.51], [-6.55, 4.73, 34.2], [-1.66, 1.04, 34.23], [1.88, 7.64, 33.83], [0.41, 1.74, 33.72], [-3.03, 3.43, 32.68], [0.08, 4.53, 33.15], [-1.69, 1.05, 31.96], [-6.46, 4.55, 31.91], [0.44, 1.59, 31.56], [1.99, 7.58, 31.69], [-4.22, 12.38, 30.44], [-0.5, 9.36, 30.37], [-2.58, 2.5, 30.6], [-0.18, 5.15, 31.2], [-0.5, 3.22, 30.5], [1.84, 5.66, 30.88], [1.84, 8.35, 29.7], [-4.58, 7.04, 49.06], [-5.1, 10.56, 48.47], [-1.29, 10.11, 48.37], [-0.94, 4.65, 47.88], [-5.64, 8.59, 47.99], [-3.45, 8.8, 47.38], [-6.05, 4.45, 48.08], [-4.15, 5.58, 47.47], [-1.32, 8.26, 47.35], [-2.07, 6.31, 47.11], [-5.76, 6.81, 46.8], [-2.8, 10.83, 45.79], [2.29, 5.26, 46.16], [-1.46, 8.27, 45.18], [-3.98, 5.62, 45.19], [-5.76, 6.74, 44.68], [-1.96, 6.24, 44.79], [0.2, 6.38, 44.41], [-4.3, 8.36, 44.44], [-2.57, 9.6, 44.0], [-4.11, 3.77, 44.1], [1.64, 3.95, 43.64], [-2.09, 4.48, 43.63], [-5.53, 6.04, 42.73], [-2.32, 7.12, 42.77], [2.27, 5.94, 41.87], [-2.53, 9.69, 41.85], [-4.23, 10.9, 41.45], [1.67, 3.94, 41.46], [-4.75, 8.08, 41.11], [-0.52, 5.93, 41.12], [-5.31, 5.17, 40.77], [-2.63, 7.87, 40.78], [-3.26, 5.88, 40.37], [-0.57, 8.55, 40.35], [-4.02, 10.11, 39.46], [1.34, 4.77, 39.5], [-2.63, 7.87, 38.6], [-5.3, 5.21, 38.58], [-0.58, 8.56, 38.17], [-3.23, 5.87, 38.19], [-1.1, 5.73, 37.84], [-5.42, 7.86, 37.84], [-3.8, 9.24, 37.49], [1.03, 5.52, 37.51], [-1.75, 9.95, 37.1], [-3.33, 4.06, 37.08], [-0.36, 7.76, 36.18], [-3.57, 6.7, 36.22], [1.05, 5.52, 35.34], [-3.75, 9.3, 35.27], [3.09, 6.24, 34.95], [-1.65, 9.88, 34.98], [-5.93, 7.88, 34.3], [-1.92, 5.61, 34.45], [-0.15, 6.86, 34.25], [-3.77, 7.38, 34.33], [-4.55, 5.42, 33.86], [-1.74, 8.17, 33.84], [-4.86, 10.29, 32.81], [-1.84, 10.4, 32.41], [-3.81, 7.39, 32.24], [-0.17, 7.12, 31.96], [-1.92, 8.29, 31.68], [-4.37, 5.33, 31.73], [-2.26, 5.47, 31.15], [-6.47, 7.21, 31.51], [-5.11, 8.78, 31.39], [-2.12, 11.35, 30.51], [-3.34, 9.28, 30.36], [-4.34, 3.68, 30.38], [-4.43, 6.5, 29.8]], "relaxed_positions_A": [[-2.14, 6.43, 6.99], [-4.28, 4.29, 6.94], [-4.28, 4.29, 9.94], [-2.14, 6.42, 9.91], [-2.14, 6.42, 12.92], [-4.28, 4.28, 12.92], [-4.28, 4.28, 15.94], [-2.14, 6.42, 15.94], [-2.14, 6.42, 18.97], [-4.28, 4.28, 18.97], [-4.28, 4.28, 21.99], [-2.14, 6.42, 21.99], [-2.11, 6.42, 25.02], [-4.27, 4.3, 25.01], [-4.31, 4.49, 28.09], [-1.88, 6.38, 28.03], [-2.14, 10.71, 6.99], [-4.28, 8.56, 6.94], [-4.28, 8.56, 9.94], [-2.14, 10.7, 9.91], [-2.14, 10.69, 12.92], [-4.28, 8.56, 12.92], [-4.28, 8.56, 15.94], [-2.14, 10.69, 15.94], [-2.14, 10.69, 18.97], [-4.28, 8.56, 18.97], [-4.28, 8.56, 21.99], [-2.14, 10.69, 21.99], [-2.14, 10.72, 25.02], [-4.22, 8.52, 25.04], [-4.14, 8.48, 28.08], [-2.13, 10.85, 27.97], [-6.41, 6.43, 6.99], [-0.0, 0.01, 6.94], [0.0, 0.01, 9.94], [-6.42, 6.42, 9.91], [-6.42, 6.42, 12.92], [0.0, 0.0, 12.92], [0.0, 0.0, 15.94], [-6.42, 6.42, 15.94], [-6.42, 6.42, 18.97], [0.0, 0.0, 18.97], [0.0, 0.0, 21.99], [-6.42, 6.42, 21.99], [-6.43, 6.39, 25.01], [4.23, 8.54, 25.0], [4.06, 8.47, 28.03], [-6.67, 6.23, 27.91], [2.14, 6.43, 6.99], [-0.0, 4.29, 6.94], [0.0, 4.29, 9.94], [2.13, 6.42, 9.91], [2.14, 6.42, 12.92], [0.0, 4.28, 12.92], [0.0, 4.28, 15.94], [2.14, 6.42, 15.94], [2.14, 6.42, 18.97], [0.0, 4.28, 18.97], [0.0, 4.28, 21.99], [2.14, 6.42, 21.99], [2.15, 6.39, 24.96], [-0.02, 4.24, 24.97], [0.06, 4.15, 27.92], [2.23, 6.12, 27.78], [-2.14, 2.15, 6.99], [-0.0, 8.56, 6.94], [0.0, 8.56, 9.94], [-2.14, 2.14, 9.91], [-2.14, 2.14, 12.92], [0.0, 8.56, 12.92], [0.0, 8.56, 15.94], [-2.14, 2.14, 15.94], [-2.14, 2.14, 18.97], [0.0, 8.56, 18.97], [0.0, 8.56, 21.99], [-2.14, 2.14, 21.99], [-2.18, 2.14, 25.0], [-0.0, 8.58, 25.04], [0.05, 8.53, 28.1], [-2.29, 2.26, 27.97], [1.84, 9.17, 49.04], [-2.96, 4.13, 48.45], [0.85, 3.68, 48.35], [-3.08, 11.06, 47.86], [-3.5, 2.17, 47.98], [-1.31, 2.37, 47.37], [0.36, 6.58, 48.07], [2.27, 7.71, 47.45], [0.82, 1.83, 47.33], [-4.21, 12.72, 47.09], [0.66, 8.94, 46.78], [-0.66, 4.4, 45.78], [-4.13, 3.11, 46.14], [0.68, 1.84, 45.16], [2.44, 7.75, 45.18], [0.66, 8.87, 44.66], [-4.09, 12.65, 44.77], [-6.22, 4.24, 44.4], [-2.16, 1.93, 44.42], [-0.43, 3.17, 43.99], [2.31, 5.9, 44.08], [-0.49, 10.36, 43.63], [-4.22, 10.89, 43.61], [0.89, 8.17, 42.71], [-0.17, 0.69, 42.75], [-4.14, 3.79, 41.86], [-0.39, 3.27, 41.84], [-2.09, 4.48, 41.43], [-0.46, 10.35, 41.44], [-2.61, 1.66, 41.1], [-6.93, 3.78, 41.1], [1.11, 7.3, 40.75], [-0.48, 1.44, 40.76], [3.16, 8.01, 40.35], [-6.98, 6.4, 40.34], [-1.87, 3.68, 39.44], [-5.08, 2.62, 39.48], [-0.49, 1.44, 38.59], [1.12, 7.34, 38.56], [-6.99, 6.41, 38.16], [3.19, 8.0, 38.17], [-3.24, 12.14, 37.82], [1.0, 9.99, 37.83], [-1.66, 2.81, 37.48], [-5.39, 3.37, 37.49], [0.4, 3.53, 37.08], [3.09, 6.19, 37.07], [-6.78, 5.61, 36.17], [2.85, 8.83, 36.21], [-5.42, 3.34, 35.28], [-1.57, 2.87, 35.28], [-3.33, 3.95, 34.81], [0.51, 3.49, 34.92], [0.49, 9.96, 34.54], [-3.89, 11.97, 34.56], [-6.55, 4.73, 34.16], [-1.67, 1.05, 34.18], [1.9, 7.62, 33.83], [0.39, 1.75, 33.72], [-2.99, 3.32, 32.76], [0.07, 4.61, 33.13], [-1.68, 1.05, 31.98], [-6.49, 4.55, 31.94], [0.44, 1.6, 31.52], [2.01, 7.59, 31.65], [-4.26, 12.31, 30.5], [-0.44, 9.48, 30.47], [-2.6, 2.51, 30.6], [-0.21, 5.21, 31.13], [-0.52, 3.24, 30.55], [1.84, 5.66, 30.9], [1.84, 8.36, 29.69], [-4.57, 7.03, 49.04], [-5.1, 10.55, 48.45], [-1.29, 10.1, 48.35], [-0.94, 4.64, 47.86], [-5.64, 8.58, 47.98], [-3.45, 8.79, 47.37], [-6.05, 4.44, 48.07], [-4.14, 5.57, 47.45], [-1.32, 8.25, 47.33], [-2.07, 6.31, 47.09], [-5.76, 6.8, 46.78], [-2.8, 10.82, 45.78], [2.29, 5.25, 46.14], [-1.46, 8.26, 45.16], [-3.98, 5.61, 45.18], [-5.75, 6.73, 44.66], [-1.95, 6.23, 44.77], [0.2, 6.37, 44.4], [-4.3, 8.35, 44.42], [-2.57, 9.59, 43.99], [-4.11, 3.76, 44.08], [1.65, 3.94, 43.63], [-2.08, 4.47, 43.61], [-5.53, 6.03, 42.71], [-2.31, 7.11, 42.75], [2.27, 5.93, 41.86], [-2.53, 9.69, 41.84], [-4.23, 10.89, 41.43], [1.68, 3.93, 41.44], [-4.75, 8.07, 41.1], [-0.51, 5.92, 41.1], [-5.31, 5.16, 40.75], [-2.62, 7.86, 40.76], [-3.26, 5.87, 40.35], [-0.57, 8.54, 40.34], [-4.01, 10.1, 39.44], [1.34, 4.76, 39.48], [-2.63, 7.86, 38.59], [-5.29, 5.2, 38.56], [-0.58, 8.55, 38.16], [-3.23, 5.86, 38.17], [-1.1, 5.72, 37.82], [-5.42, 7.85, 37.83], [-3.8, 9.23, 37.48], [1.03, 5.51, 37.49], [-1.74, 9.94, 37.08], [-3.33, 4.05, 37.07], [-0.36, 7.75, 36.17], [-3.56, 6.69, 36.21], [1.04, 5.52, 35.35], [-3.75, 9.28, 35.3], [3.1, 6.21, 34.91], [-1.68, 9.92, 34.91], [-5.92, 7.87, 34.44], [-1.9, 5.59, 34.55], [-0.13, 6.85, 34.21], [-3.77, 7.38, 34.31], [-4.54, 5.42, 33.84], [-1.75, 8.14, 33.87], [-4.83, 10.2, 32.85], [-1.84, 10.42, 32.56], [-3.81, 7.44, 32.25], [-0.15, 7.16, 31.96], [-1.9, 8.3, 31.69], [-4.44, 5.42, 31.68], [-2.29, 5.47, 31.33], [-6.44, 7.2, 31.69], [-5.09, 8.79, 31.3], [-2.1, 11.33, 30.54], [-3.26, 9.34, 30.41], [-4.35, 3.74, 30.42], [-4.48, 6.65, 29.84]], "largest_force_eV_per_A": 0.038}, "notes_on_the_results": {"warnings": ["r²SCAN all but closes LaP's gap, so its edges are less sure.", "The slab of InOF carries a field, by which its levels are put 0.14 eV lower at the interface than in its middle. The values are less sure for that.", "InOF's bare levels, and so the dipole, are those of its partly filled plane, and may be far from a real surface's. So may the line-up, where the crystals hardly bond.", "In r²SCAN's narrower gaps the two crystals' bands overlap, so charge that passes between them may make the offsets too small."]}, "run_times": ["structure search with the learned potential PET-MAD and D3 (224 atoms): 717 s on 16 vCPUs (AMD EPYC).", "r²SCAN+rVV10 potentials and edges of a bulk crystal in our DFT code, 2 runs (2 to 12 atoms): 5 to 18 s each on 16 vCPUs (AMD EPYC).", "HSE06 band edges of a bulk crystal in our DFT code, 2 runs (2 to 12 atoms): 6 to 10 s each on 16 vCPUs (AMD EPYC).", "r²SCAN+rVV10 relaxation of a slab in our DFT code, 3 runs (80 to 224 atoms): 55 to 621 s each on 16 vCPUs (AMD EPYC).", "r²SCAN+rVV10 single point of a slab in our DFT code, 3 runs (80 to 224 atoms): 18 to 335 s each on 16 vCPUs (AMD EPYC)."]}